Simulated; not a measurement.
{"material": "P6₃/mmc InGaO₃(11-20) on Pa-3 RuSe₂(100)", "family": "junctions of semiconductors and insulators", "design": {"substrate": "RuSe2", "film": "InGaO3", "fit": 1}, "method": "One abrupt interface between two stoichiometric slabs in vacuum, at 0 K, with the film strained to the substrate. Indices are on the axes of each space group's standard setting. Each crystal was relaxed beforehand in r²SCAN+rVV10 in VASP. The learned potential PET-MAD ranked its faces and endings, and with D3 chose the arrangement, and but for magnetic metals and some other magnets set the film's thinning and inner displacements and each slab's far face, which DFT holds as they are. r²SCAN+rVV10 in our DFT code (PAW, 480 eV, dipole correction) relaxed up to 6 Å on each side of the interface, and the same atoms of each slab alone, for up to three pairs of endings. The values are those of the pair with the highest work of separation less the cost of its two cuts, which is the potential's less what the bare slabs gain in DFT. Band edges are those of the unstrained bulk crystals in HSE06, plus any spin–orbit shift from r²SCAN in VASP, lined up by the atoms' potentials in each slab's middle, and followed to the interface along any field there.", "check_against_measurements": {"summary": "The valence offsets were compared with published measurements on 103 pairs, whatever face was measured, and the conduction offsets on 40, many of them derived from measured gaps. They were 0.91 and 0.93 eV off (root mean square). Half of the valence offsets were within 0.38 eV, but 19 missed by over 1 eV, and the worst by 3.9 eV. Sorted afterwards, those with a face that is said to be made neutral by a partly filled plane, or with a warning of a field, did no better than predicting no change, and those with a gap of over 6 eV were about 1.2 eV off. The work and the dipole are unchecked. About a fifth of the library was added after this comparison: most of its magnets, ordered alloys and semimetals, every crystal of over 24 atoms, and those with Pr, Nd or a noble gas.", "properties": {"valence offset": {"bar": "missed, with a mean error in a change of 0.92 eV, against a bar of 0.35 and 1.76 for predicting no change", "least_change_taken_as_resolved": "0.95 eV"}, "conduction offset": {"bar": "missed, with a mean error in a change of 0.70 eV, against a bar of 0.35 and 1.42 for predicting no change", "least_change_taken_as_resolved": "0.95 eV"}}}, "warnings": ["Nothing tests how far the two crystals would react in time, or whether this interface could be grown. Other faces, endings or oxygen contents can give very different values."], "substrate": {"formula": "RuSe2", "space_group": "Pa-3", "lattice_lengths_A": [5.957, 5.957, 5.957], "face": "(100)", "cells_in_the_ending": 1, "outer_planes_before_relaxing": "Se₂, Ru₂ at 0.7 Å, Se₂ at 1.4 Å, Se₂ at 3.0 Å", "on_the_relaxed_bare_face": "each element's outermost atom lies at a depth of 0.0 Å for Se and 0.8 Å for Ru", "hse06_gap_eV": 1.23, "r2scan_rvv10_gap_without_spin_orbit_coupling_eV": 0.47, "spin_orbit_coupling_included": true, "bare_ionisation_energy_eV": 5.94, "bare_electron_affinity_eV": 4.71}, "film": {"formula": "InGaO3", "space_group": "P6_3/mmc", "lattice_lengths_A": [3.322, 3.322, 12.027], "face": "(11-20)", "cells_in_the_ending": 1, "outer_planes_before_relaxing": "In₂Ga₂O₆, In₂Ga₂O₆ at 1.7 Å", "on_the_relaxed_bare_face": "each element's outermost atom lies at a depth of 0.0 Å for O, 0.2 Å for In and 0.3 Å for Ga", "note": "The lattice lengths are the unstrained crystal's, and the bare levels the strained film's.", "hse06_gap_eV": 3.3, "r2scan_rvv10_gap_without_spin_orbit_coupling_eV": 2.19, "spin_orbit_coupling_included": true, "bare_ionisation_energy_eV": 7.22, "bare_electron_affinity_eV": 3.92}, "fit": "1 cell of InGaO₃(11-20) on 2 of RuSe₂(100), with [1-100] along [010], in 71.0 Å² and 206 atoms; the film is strained by +3.5% and −0.9% in the plane and −1.0% along its normal", "values": {"valence_offset_eV": -1.27, "conduction_offset_eV": 0.8, "work_of_separation_J_per_m2": 0.96, "shortest_distance_across_A": 2.2, "interface_dipole_eV": 0.01, "alignment": "straddling (type I), with the lower conduction edge in RuSe₂ and the higher valence edge in RuSe₂"}, "standard_errors": {}, "definitions": {"valence_offset_eV": "The film's valence edge less the substrate's.", "conduction_offset_eV": "The film's conduction edge less the substrate's.", "work_of_separation_J_per_m2": "The energy to part the interface into two relaxed slabs, with the film still strained.", "shortest_distance_across_A": "The shortest distance between an atom of the substrate and one of the film.", "interface_dipole_eV": "How far joining raises the film's levels against the substrate's, from where a common vacuum level puts them."}, "search": ["the learned potential PET-MAD, with D3's dispersion, relaxed 32 placings, and has a work of separation of 0.98 J/m² for this one", "RuSe₂ ends, before relaxing and in one cell of its face, in Se₂, Ru₂ at 0.7 Å, Se₂ at 1.4 Å, Se₂ at 3.0 Å", "InGaO₃ ends, before relaxing and in one cell of its face, in In₂Ga₂O₆, In₂Ga₂O₆ at 1.7 Å"], "other_endings": [], "bonding": "shortest distance across 2.20 Å (O–Ru, the film's atom first); contacts within 1.17 times their covalent radii and 0.7 Å of both atoms' shortest: O–Ru 1.4 per nm² at 2.20 Å, Ga–Se 2.8 per nm² at 2.49–2.51 Å, In–Se 2.8 per nm² at 2.57–2.63 Å", "structure": {"cell_A": [[5.957, 0.0, 0.0], [0.0, 11.914, 0.0], [0.0, 0.0, 53.76]], "symbols": "Se Se Ru Ru Se Se Se Se Ru Ru Se Se Se Se Ru Ru Se Se Se Se Ru Ru Se Se Se Se Ru Ru Se Se Se Se Ru Ru Se Se Se Se Ru Ru Se Se Se Se Ru Ru Se Se Se Se Ru Ru Se Se Se Se Ru Ru Se Se Se Se Ru Ru Se Se Se Se Ru Ru Se Se Se Se Ru Ru Se Se Se Se Ru Ru Se Se Se Se Ru Ru Se Se Se Se Ru Ru Se Se In In Ga Ga O O O O O O In In Ga Ga O O O O O O In In Ga Ga O O O O O O In In Ga Ga O O O O O O In In Ga Ga O O O O O O In In Ga Ga O O O O O O In In Ga Ga O O O O O O In In Ga Ga O O O O O O In In Ga Ga O O O O O O In In Ga Ga O O O O O O In In Ga Ga O O O O O O", "substrate_atoms": 96, "positions_from_the_learned_potential_A": [[3.71, 3.69, 6.54], [5.23, 0.7, 6.54], [5.89, 2.89, 7.36], [3.05, 11.82, 7.36], [2.26, 2.22, 7.87], [0.72, 5.19, 7.87], [3.7, 5.23, 9.51], [5.24, 2.26, 9.51], [0.0, 0.01, 10.2], [2.98, 2.98, 10.2], [2.25, 0.73, 10.92], [0.73, 3.71, 10.92], [3.69, 3.69, 12.47], [5.24, 0.71, 12.47], [0.0, 2.98, 13.19], [2.98, 0.0, 13.19], [2.26, 2.26, 13.9], [0.71, 5.24, 13.9], [3.69, 5.24, 15.45], [5.24, 2.26, 15.45], [0.0, 0.0, 16.17], [2.98, 2.98, 16.17], [2.26, 0.71, 16.88], [0.71, 3.69, 16.88], [3.69, 3.69, 18.43], [5.24, 0.71, 18.43], [0.0, 2.98, 19.14], [2.98, 0.0, 19.14], [2.26, 2.26, 19.86], [0.71, 5.24, 19.86], [3.69, 5.24, 21.41], [5.24, 2.26, 21.41], [0.0, 0.0, 22.12], [2.98, 2.98, 22.12], [2.26, 0.71, 22.84], [0.71, 3.69, 22.84], [3.7, 3.71, 24.38], [5.23, 0.72, 24.39], [0.0, 2.99, 25.11], [2.97, 0.01, 25.1], [2.27, 2.28, 25.81], [0.71, 5.26, 25.85], [3.7, 5.18, 27.35], [5.22, 2.22, 27.37], [0.01, 11.88, 28.02], [2.94, 2.9, 28.01], [2.25, 0.73, 28.68], [0.71, 3.63, 28.77], [3.71, 9.64, 6.54], [5.23, 6.66, 6.54], [5.89, 8.84, 7.36], [3.05, 5.87, 7.36], [2.26, 8.17, 7.87], [0.72, 11.15, 7.87], [3.7, 11.19, 9.51], [5.24, 8.21, 9.51], [0.0, 5.96, 10.2], [2.98, 8.94, 10.2], [2.25, 6.69, 10.92], [0.73, 9.67, 10.92], [3.69, 9.65, 12.47], [5.24, 6.67, 12.47], [0.0, 8.94, 13.19], [2.98, 5.96, 13.19], [2.26, 8.22, 13.9], [0.71, 11.2, 13.9], [3.69, 11.2, 15.45], [5.24, 8.22, 15.45], [0.0, 5.96, 16.17], [2.98, 8.94, 16.17], [2.26, 6.67, 16.88], [0.71, 9.65, 16.88], [3.69, 9.65, 18.43], [5.24, 6.67, 18.43], [0.0, 8.94, 19.14], [2.98, 5.96, 19.14], [2.26, 8.22, 19.86], [0.71, 11.2, 19.86], [3.69, 11.2, 21.41], [5.24, 8.22, 21.41], [0.0, 5.96, 22.12], [2.98, 8.94, 22.12], [2.26, 6.67, 22.84], [0.71, 9.65, 22.84], [3.7, 9.66, 24.38], [5.25, 6.68, 24.4], [0.0, 8.94, 25.12], [2.99, 5.96, 25.08], [2.27, 8.23, 25.81], [0.7, 11.2, 25.84], [3.7, 11.15, 27.38], [5.25, 8.13, 27.44], [0.01, 5.82, 28.12], [2.96, 8.85, 27.99], [2.27, 6.6, 28.69], [0.67, 9.62, 28.76], [3.43, 11.78, 47.0], [3.39, 5.83, 47.0], [1.78, 9.13, 46.93], [5.05, 3.17, 46.93], [3.6, 9.5, 47.1], [3.22, 3.54, 47.1], [1.46, 11.0, 47.22], [5.05, 1.28, 47.16], [5.36, 5.04, 47.21], [1.77, 7.24, 47.16], [0.43, 0.3, 45.63], [0.43, 6.25, 45.63], [4.52, 9.14, 45.5], [2.31, 3.18, 45.5], [0.49, 9.04, 45.51], [0.38, 3.09, 45.51], [4.58, 11.1, 45.33], [2.4, 1.22, 45.59], [2.24, 5.14, 45.33], [4.43, 7.18, 45.59], [3.43, 0.29, 43.85], [3.39, 6.25, 43.85], [1.45, 9.18, 43.84], [5.38, 3.22, 43.84], [3.41, 9.1, 43.89], [3.41, 3.14, 43.89], [1.48, 11.12, 43.91], [5.4, 1.27, 43.85], [5.35, 5.16, 43.91], [1.42, 7.23, 43.85], [0.43, 0.23, 42.23], [0.43, 6.19, 42.23], [4.38, 9.17, 42.23], [2.44, 3.21, 42.23], [0.38, 9.17, 42.23], [0.48, 3.21, 42.23], [4.41, 11.12, 42.23], [2.41, 1.25, 42.23], [2.41, 5.16, 42.23], [4.41, 7.21, 42.23], [3.41, 0.23, 40.59], [3.41, 6.19, 40.59], [1.4, 9.17, 40.59], [5.42, 3.21, 40.59], [3.36, 9.17, 40.59], [3.46, 3.21, 40.59], [1.43, 11.12, 40.59], [5.39, 1.25, 40.59], [5.39, 5.16, 40.59], [1.43, 7.21, 40.59], [0.43, 0.23, 38.95], [0.43, 6.19, 38.95], [4.38, 9.17, 38.94], [2.44, 3.21, 38.94], [0.38, 9.17, 38.94], [0.48, 3.21, 38.94], [4.41, 11.12, 38.95], [2.41, 1.25, 38.95], [2.41, 5.16, 38.95], [4.41, 7.21, 38.94], [3.41, 0.23, 37.3], [3.41, 6.19, 37.3], [1.4, 9.17, 37.3], [5.42, 3.21, 37.3], [3.36, 9.17, 37.3], [3.46, 3.21, 37.3], [1.43, 11.12, 37.3], [5.39, 1.25, 37.3], [5.39, 5.16, 37.3], [1.43, 7.21, 37.3], [0.43, 0.23, 35.66], [0.43, 6.19, 35.66], [4.38, 9.17, 35.66], [2.44, 3.21, 35.66], [0.38, 9.17, 35.66], [0.48, 3.21, 35.66], [4.41, 11.12, 35.66], [2.41, 1.25, 35.66], [2.41, 5.16, 35.66], [4.41, 7.21, 35.66], [3.42, 0.29, 34.05], [3.39, 6.19, 34.04], [1.43, 9.16, 34.1], [5.41, 3.23, 34.0], [3.36, 9.12, 34.02], [3.45, 3.17, 34.0], [1.48, 11.13, 34.03], [5.42, 1.3, 34.0], [5.4, 5.15, 33.92], [1.45, 7.19, 34.06], [0.45, 0.25, 32.37], [0.44, 6.31, 32.28], [4.43, 9.13, 32.4], [2.45, 3.17, 32.31], [0.36, 9.06, 32.53], [0.41, 3.12, 32.24], [4.51, 11.1, 32.57], [2.46, 1.27, 32.28], [2.31, 5.08, 32.41], [4.39, 7.17, 32.39], [3.44, 11.74, 30.88], [3.5, 5.92, 30.88], [1.64, 9.16, 31.1], [5.31, 2.84, 30.74], [3.54, 9.47, 30.73], [3.58, 3.49, 30.7], [1.45, 10.99, 30.99], [5.26, 0.98, 30.5], [5.45, 5.77, 30.24], [1.78, 7.34, 31.05]], "relaxed_positions_A": [[3.71, 3.69, 6.54], [5.23, 0.7, 6.54], [5.89, 2.89, 7.36], [3.05, 11.82, 7.36], [2.26, 2.22, 7.87], [0.72, 5.19, 7.87], [3.7, 5.23, 9.51], [5.24, 2.26, 9.51], [0.0, 0.01, 10.2], [2.98, 2.98, 10.2], [2.25, 0.73, 10.92], [0.73, 3.71, 10.92], [3.69, 3.69, 12.47], [5.24, 0.71, 12.47], [0.0, 2.98, 13.19], [2.98, 0.0, 13.19], [2.26, 2.26, 13.9], [0.71, 5.24, 13.9], [3.69, 5.24, 15.45], [5.24, 2.26, 15.45], [0.0, 0.0, 16.17], [2.98, 2.98, 16.17], [2.26, 0.71, 16.88], [0.71, 3.69, 16.88], [3.69, 3.69, 18.43], [5.24, 0.71, 18.43], [0.0, 2.98, 19.14], [2.98, 0.0, 19.14], [2.26, 2.26, 19.86], [0.71, 5.24, 19.86], [3.69, 5.24, 21.41], [5.24, 2.26, 21.41], [0.0, 0.0, 22.12], [2.98, 2.98, 22.12], [2.26, 0.71, 22.84], [0.71, 3.69, 22.84], [3.7, 3.7, 24.36], [5.24, 0.71, 24.38], [-0.0, 2.98, 25.09], [2.98, -0.0, 25.1], [2.27, 2.28, 25.81], [0.71, 5.26, 25.81], [3.72, 5.18, 27.32], [5.22, 2.22, 27.32], [-0.02, 11.91, 28.04], [2.97, 2.92, 28.03], [2.22, 0.75, 28.64], [0.72, 3.65, 28.7], [3.71, 9.64, 6.54], [5.23, 6.66, 6.54], [5.89, 8.84, 7.36], [3.05, 5.87, 7.36], [2.26, 8.17, 7.87], [0.72, 11.15, 7.87], [3.7, 11.19, 9.51], [5.24, 8.21, 9.51], [0.0, 5.96, 10.2], [2.98, 8.94, 10.2], [2.25, 6.69, 10.92], [0.73, 9.67, 10.92], [3.69, 9.65, 12.47], [5.24, 6.67, 12.47], [0.0, 8.94, 13.19], [2.98, 5.96, 13.19], [2.26, 8.22, 13.9], [0.71, 11.2, 13.9], [3.69, 11.2, 15.45], [5.24, 8.22, 15.45], [0.0, 5.96, 16.17], [2.98, 8.94, 16.17], [2.26, 6.67, 16.88], [0.71, 9.65, 16.88], [3.69, 9.65, 18.43], [5.24, 6.67, 18.43], [0.0, 8.94, 19.14], [2.98, 5.96, 19.14], [2.26, 8.22, 19.86], [0.71, 11.2, 19.86], [3.69, 11.2, 21.41], [5.24, 8.22, 21.41], [0.0, 5.96, 22.12], [2.98, 8.94, 22.12], [2.26, 6.67, 22.84], [0.71, 9.65, 22.84], [3.7, 9.65, 24.38], [5.25, 6.68, 24.37], [-0.0, 8.93, 25.11], [3.0, 5.95, 25.07], [2.28, 8.23, 25.82], [0.69, 11.2, 25.84], [3.69, 11.15, 27.37], [5.24, 8.14, 27.42], [0.03, 5.83, 28.07], [2.97, 8.88, 28.03], [2.27, 6.61, 28.62], [0.68, 9.64, 28.71], [3.41, 11.74, 46.88], [3.37, 5.78, 46.88], [1.76, 9.08, 46.81], [5.02, 3.12, 46.81], [3.58, 9.45, 46.98], [3.2, 3.49, 46.98], [1.44, 10.95, 47.1], [5.03, 1.24, 47.04], [5.34, 4.99, 47.1], [1.75, 7.19, 47.04], [0.41, 0.25, 45.52], [0.41, 6.2, 45.51], [4.49, 9.09, 45.38], [2.28, 3.13, 45.39], [0.47, 9.0, 45.39], [0.35, 3.04, 45.4], [4.56, 11.05, 45.21], [2.37, 1.17, 45.48], [2.22, 5.1, 45.21], [4.4, 7.13, 45.47], [3.41, 0.24, 43.73], [3.37, 6.2, 43.73], [1.42, 9.13, 43.72], [5.35, 3.17, 43.72], [3.39, 9.05, 43.78], [3.39, 3.09, 43.78], [1.45, 11.07, 43.79], [5.38, 1.22, 43.73], [5.32, 5.11, 43.79], [1.4, 7.18, 43.73], [0.41, 0.18, 42.12], [0.41, 6.14, 42.12], [4.36, 9.12, 42.12], [2.42, 3.16, 42.12], [0.36, 9.12, 42.11], [0.46, 3.16, 42.11], [4.39, 11.07, 42.12], [2.39, 1.2, 42.12], [2.39, 5.12, 42.12], [4.39, 7.16, 42.12], [3.39, 0.18, 40.47], [3.39, 6.14, 40.47], [1.38, 9.12, 40.47], [5.4, 3.16, 40.47], [3.34, 9.12, 40.47], [3.44, 3.16, 40.47], [1.41, 11.07, 40.47], [5.36, 1.2, 40.47], [5.37, 5.12, 40.47], [1.41, 7.16, 40.47], [0.41, 0.18, 38.83], [0.41, 6.14, 38.83], [4.36, 9.12, 38.83], [2.42, 3.16, 38.83], [0.36, 9.12, 38.83], [0.46, 3.16, 38.83], [4.39, 11.07, 38.83], [2.39, 1.2, 38.83], [2.39, 5.12, 38.83], [4.39, 7.16, 38.83], [3.39, 0.18, 37.18], [3.39, 6.14, 37.18], [1.38, 9.12, 37.18], [5.4, 3.16, 37.18], [3.34, 9.12, 37.18], [3.44, 3.16, 37.18], [1.41, 11.07, 37.18], [5.36, 1.2, 37.18], [5.37, 5.12, 37.18], [1.41, 7.16, 37.18], [0.41, 0.18, 35.54], [0.41, 6.14, 35.54], [4.36, 9.12, 35.54], [2.42, 3.16, 35.54], [0.36, 9.12, 35.54], [0.46, 3.16, 35.54], [4.39, 11.07, 35.54], [2.39, 1.2, 35.54], [2.39, 5.12, 35.54], [4.39, 7.16, 35.54], [3.4, 0.22, 33.92], [3.37, 6.14, 33.92], [1.4, 9.12, 33.97], [5.39, 3.18, 33.88], [3.34, 9.11, 33.89], [3.43, 3.14, 33.89], [1.45, 11.09, 33.93], [5.39, 1.24, 33.89], [5.39, 5.09, 33.8], [1.44, 7.15, 33.96], [0.45, 0.24, 32.26], [0.42, 6.29, 32.17], [4.41, 9.09, 32.25], [2.45, 3.13, 32.17], [0.33, 9.01, 32.42], [0.38, 3.01, 32.13], [4.51, 11.05, 32.43], [2.49, 1.24, 32.17], [2.3, 5.01, 32.29], [4.38, 7.15, 32.32], [3.48, 11.7, 30.73], [3.49, 5.92, 30.77], [1.64, 9.13, 30.98], [5.31, 2.78, 30.59], [3.57, 9.41, 30.51], [3.57, 3.41, 30.52], [1.53, 10.95, 30.99], [5.31, 0.91, 30.3], [5.46, 5.78, 30.21], [1.83, 7.34, 31.05]], "largest_force_eV_per_A": 0.039}, "run_times": ["structure search with the learned potential PET-MAD and D3 (206 atoms): 640 s on 16 vCPUs (AMD EPYC).", "r²SCAN+rVV10 potentials and edges of a bulk crystal in our DFT code, 2 runs (10 to 12 atoms): 6 s each on 16 vCPUs (AMD EPYC).", "HSE06 band edges of a bulk crystal in our DFT code, 2 runs (10 to 12 atoms): 8 to 13 s each on 16 vCPUs (AMD EPYC).", "r²SCAN+rVV10 relaxation of a slab in our DFT code, 3 runs (96 to 206 atoms): 98 to 2,968 s each on 16 vCPUs (AMD EPYC).", "r²SCAN+rVV10 single point of a slab in our DFT code, 3 runs (96 to 206 atoms): 45 to 581 s each on 16 vCPUs (AMD EPYC, Intel Xeon)."]}